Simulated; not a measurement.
{"material": "amorphous Ge₃₁As₁₄Si₁₄Se₃₂.₈S₈.₂", "family": "chalcogenide glasses", "design": {"Ge": 31, "As": 14, "Sb": 0, "Si": 14, "Ga": 0, "chalcogens": {"Se": 80, "S": 20}}, "nominal_atomic_percent": {"Ge": 31, "As": 14, "Si": 14, "Se": 32.8, "S": 8.2}, "method": "One small cell of this glass, which a learned potential quenched from the melt. r²SCAN-D3 in the DFT code relaxed the atoms without spin, in a cell whose volume the potential had set, and HSE06 was run on the result. A gap lies between a cell's highest filled and lowest empty levels at Γ. The gap without tail states leaves about four orbitals per hundred atoms out of each band. The formation energy is from the elements' crystals, with no correction. The quench is many orders of magnitude faster than any real melt's, and the glass has no hydrogen or pores, so a deposited film may be denser or lighter. This composition may crystallise or unmix when it is really melted. In tests r²SCAN-D3 lowered the potential's resting cells by 20 to 75 meV/atom, so the potential's structures are approximate.", "check_against_measurements": "None of these values has been checked against measurements.", "atoms_in_the_cell": {"As": 12, "Ge": 25, "S": 7, "Se": 27, "Si": 11}, "shows_crystalline_order": false, "formation_energy_ev_per_atom": -0.139, "r2scan_gap_ev": 0.601, "r2scan_gap_without_tail_states_ev": 1.474, "hse06_gap_ev": 0.844, "hse06_gap_without_tail_states_ev": 1.869, "relaxation": {"converged": true, "steps": 17, "energy_change_ev": -2.081, "largest_force_left_ev_per_angstrom": 0.041}, "structure_from_the_learned_potential": {"cubic_cell_side_angstrom": 13.047, "positions_angstrom": {"As": [[2.342, 2.931, 7.814], [2.868, 11.013, 10.924], [4.824, 11.961, 3.626], [12.916, 2.824, 11.569], [5.353, 8.544, 4.291], [1.524, 4.056, 2.094], [4.406, 9.816, 2.424], [12.335, 12.385, 12.276], [0.456, 4.519, 4.275], [2.68, 12.255, 4.767], [6.149, 10.681, 5.275], [9.039, 3.192, 10.639]], "Ge": [[10.513, 7.408, 5.666], [4.963, 3.332, 1.09], [6.46, 11.132, 12.204], [0.952, 5.027, 10.948], [2.125, 5.233, 8.738], [1.796, 11.541, 2.51], [3.148, 7.559, 5.802], [4.584, 3.486, 6.998], [2.486, 5.689, 12.876], [6.69, 10.139, 1.494], [0.516, 11.392, 10.416], [7.36, 5.859, 6.747], [3.098, 2.131, 2.23], [0.513, 7.22, 1.058], [3.12, 0.28, 11.811], [8.539, 9.911, 8.362], [1.798, 0.463, 0.921], [8.035, 0.721, 10.384], [4.872, 5.949, 6.87], [11.618, 2.902, 4.223], [7.302, 0.495, 5.764], [8.036, 3.902, 8.383], [10.976, 4.303, 11.655], [8.235, 10.879, 3.457], [0.15, 2.371, 0.926]], "S": [[4.642, 12.714, 8.117], [1.207, 9.315, 0.189], [9.113, 2.373, 6.935], [7.133, 2.702, 0.702], [6.705, 5.643, 11.721], [10.04, 12.934, 9.405], [3.057, 9.939, 7.377]], "Se": [[8.264, 0.261, 3.542], [5.226, 0.032, 12.962], [1.39, 7.826, 3.354], [5.992, 2.693, 8.758], [8.644, 12.526, 12.615], [10.716, 7.391, 3.284], [4.282, 6.202, 9.164], [12.039, 9.193, 6.043], [0.831, 12.698, 8.404], [11.926, 6.23, 10.668], [9.839, 5.101, 0.539], [7.575, 7.948, 1.124], [12.574, 9.32, 9.801], [5.234, 2.213, 5.032], [11.024, 5.364, 6.806], [3.814, 3.699, 12.087], [12.629, 1.34, 5.757], [1.162, 6.692, 7.153], [8.016, 4.889, 4.62], [9.107, 8.21, 10.062], [5.278, 5.427, 2.213], [4.019, 7.64, 12.572], [12.307, 10.966, 2.822], [8.336, 8.107, 6.367], [6.166, 9.48, 8.939], [10.679, 9.0, 0.166], [11.218, 1.823, 2.125]], "Si": [[10.637, 9.551, 10.981], [5.858, 6.645, 0.388], [12.436, 8.805, 3.845], [8.014, 4.193, 12.536], [5.067, 10.721, 7.421], [10.299, 11.843, 11.175], [2.859, 11.702, 8.673], [9.807, 3.86, 5.55], [12.467, 10.375, 0.535], [1.383, 2.771, 5.643], [3.044, 1.565, 4.523]]}}, "structure_relaxed_by_dft": {"cubic_cell_side_angstrom": 13.047, "positions_angstrom": {"As": [[2.35, 2.862, 7.889], [3.0, 11.052, 11.004], [4.862, 12.319, 3.486], [0.0, 2.99, 11.527], [5.176, 8.885, 3.618], [1.451, 4.128, 2.142], [4.039, 10.434, 2.034], [12.349, 12.286, 12.358], [0.409, 4.472, 4.331], [2.716, 12.379, 4.731], [5.912, 10.713, 5.078], [8.92, 3.067, 10.667]], "Ge": [[10.48, 7.28, 5.55], [4.877, 3.628, 1.129], [5.689, 10.833, 12.924], [0.949, 5.26, 10.918], [2.201, 5.212, 8.716], [1.864, 11.737, 2.486], [2.964, 7.509, 5.951], [4.601, 3.392, 7.11], [2.587, 6.138, 12.707], [6.932, 10.003, 2.106], [0.612, 11.286, 10.564], [7.343, 5.693, 6.565], [3.107, 2.252, 2.203], [0.74, 7.108, 1.141], [3.25, 0.488, 11.671], [8.596, 9.901, 8.095], [1.865, 0.605, 0.762], [7.867, 0.469, 10.811], [4.862, 5.776, 6.608], [11.678, 2.777, 4.175], [7.638, 0.512, 6.246], [7.974, 3.875, 8.462], [10.982, 4.247, 11.415], [8.36, 10.612, 4.285], [0.164, 2.423, 0.926]], "S": [[4.582, 12.714, 7.959], [1.319, 9.26, 0.218], [9.2, 2.326, 7.044], [7.032, 2.922, 0.855], [6.658, 5.655, 11.685], [9.683, 12.649, 9.528], [2.947, 9.973, 7.442]], "Se": [[8.765, 0.037, 4.234], [5.156, 0.138, 0.178], [1.636, 7.901, 3.523], [5.974, 2.703, 8.945], [8.659, 12.25, 12.825], [10.92, 7.216, 3.217], [4.318, 6.348, 8.889], [11.967, 9.102, 6.024], [0.813, 12.739, 8.637], [11.841, 6.094, 10.207], [9.925, 5.019, 0.368], [7.687, 8.095, 0.792], [12.618, 9.286, 9.754], [5.286, 2.172, 5.149], [10.898, 5.286, 6.823], [3.582, 3.975, 12.181], [12.71, 1.212, 5.695], [1.081, 6.526, 7.067], [8.043, 4.64, 4.466], [9.019, 8.291, 9.95], [5.087, 5.806, 2.124], [4.199, 7.896, 12.129], [12.373, 10.82, 2.789], [8.236, 7.949, 6.107], [6.225, 9.544, 8.713], [10.807, 8.752, 0.104], [11.146, 1.893, 2.044]], "Si": [[10.674, 9.433, 10.941], [5.877, 6.872, 0.23], [12.578, 8.68, 3.863], [7.975, 4.245, 12.521], [4.949, 10.706, 7.285], [10.256, 11.674, 11.321], [2.838, 11.733, 8.762], [9.838, 3.715, 5.486], [12.511, 10.197, 0.496], [1.416, 2.737, 5.689], [3.115, 1.637, 4.502]]}}, "run_times": ["a learned potential's quench at 0.5 K/ps in LAMMPS, 4 melts to a run, 4 runs (399 to 400 atoms): 8,954 to 9,007 s each on 4 vCPUs (AMD EPYC).", "a learned potential's quench of 6 small cells in LAMMPS (82 atoms): 192 s on 4 vCPUs (Intel Xeon).", "r²SCAN-D3 relaxation, 6 runs (76 to 82 atoms): 115 to 324 s each on 16 vCPUs (AMD EPYC, Intel Xeon).", "r²SCAN-D3 single point, 6 runs (76 to 82 atoms): 9 to 24 s each on 16 vCPUs (AMD EPYC, Intel Xeon).", "HSE06 single point, 6 runs (76 to 82 atoms): 29 to 40 s each on 16 vCPUs (AMD EPYC, Intel Xeon)."]}